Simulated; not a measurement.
{"reaction": "Ir(EtCp) + HCl → IrH(EtCp)Cl", "what": "Oxidative addition in the gas: the metal inserts into the Cl–H bond of HCl.", "abbreviations": {"EtCp": "ethylcyclopentadienyl, C7H9"}, "about": "One reaction of two uncharged molecules in the gas. The first is a precursor for atomic layer or chemical vapour deposition, a fragment of one or the product of its earlier exchanges, and the other a co-reactant, etchant, by-product or radical that it may meet. Such reactions run where doses overlap, and are only analogues of those on a surface. The reaction was listed by rule, so the same pair may react faster in another way, and its molecules may never have been made. Each is taken as a monomer, though some, such as BH3 and many of Al's, dimerise. Formulas show which atoms are joined, and no multiple bonds.", "method": {"program": "PySCF 2.15.1, in Gaussian basis sets with density fitting. Elements beyond Kr have scalar-relativistic core potentials, and lighter ones no relativity.", "search": "The learned potential OrbMol-v2 searched each molecule's shapes, conformers and spins. It sought the path from random guesses with the bonds half made, and by drawing the free molecules together, and followed each saddle down on both sides. Isomers of one complex are taken to interconvert freely.", "structures": "The lowest few forms of each molecule and the lowest path's saddles were relaxed in ωB97X-D3(BJ), in def2-TZVP with def2-SVP on C and H. So were that path's intermediates, and the reactants' complex and the deepest one where the potential binds them by over 34 kJ/mol, in one whole spin. That functional also gave the harmonic vibrations (by finite differences), the dipoles, the Mayer bond orders and the Hirshfeld charges, whose free atoms are spherical, spin-restricted Hartree–Fock ones.", "energies": "Single points on those structures in def2-TZVPD, with no counterpoise correction. ωB97M-V is the main method, and each molecule has the spin that is lowest in it. Open shells are unrestricted, and so is a singlet saddle, pair's complex or molecule with a partly filled d shell, where ωB97X-D3(BJ) finds that lower. Those states were tested for stability only in that functional, from which the others start. The d⁰ molecules of Cr, Ru and Os were tested too, unless a doubt says otherwise, but are taken as open shells only where all four functionals prefer that by 8 kJ/mol or more, since exact exchange favours it. Other singlet molecules are restricted and untested. r²SCAN has no exact exchange, and usually puts barriers too low. Spin–orbit coupling is left out, but for the levels of free O, OH and halogen atoms, which are from separate first-order PBE0 runs in our DFT code.", "CCSD(T)": "On restricted Hartree–Fock orbitals with a frozen core, in def2-TZVPP, plus MP2's change on going to def2-QZVPP. It isn't extrapolated to a complete basis. Transition metals' outer s and p shells, and the d shells of Ga to Br and In to I, are correlated in these valence bases with no counterpoise correction, which overbinds their saddles and complexes (by up to 26 kJ/mol, or 39%, in a few tests in MP2).", "thermal_terms": "Ideal gases at 1 bar, of rigid rotors with unscaled harmonic vibrations, each in one conformer. The entropy of modes under about 100 cm⁻¹ is damped by Grimme's formula. All the methods share these terms.", "rates": "Transition-state theory from the free reactants over each saddle, with Eckart's tunnelling. That is in series with their meeting, as hard spheres 5 Å across, and with the products' parting, by detailed balance with such a meeting (or for a single product, with its falling apart at kT/h). They're forward rates, in the limit of high pressure, with any complex in a steady state. An error of 10 kJ/mol changes one eightfold at 300 °C. The shared entropies' error can be tenfold too, and isn't in the spread."}, "known_errors": ["Against measurements on small molecules, ωB97M-V missed three of our five marks. Its reaction enthalpies are off by 7 kJ/mol on average (8%) in 27 cases with no transition metal, which passed, and by 20 (24%) in 14 with one, which missed. Its 16 rates of abstraction are off threefold on average, which passed. Its 12 other rates are off twentyfold, and their changes between like cases by 106%, which missed. The worst are its only two of transition metals: Ti(NMe2)4 with NH3 is ten million times too slow, for no known reason, and Fe(CO)4 with H2, which changes spin, 20,000 times too fast. Its 20 activation energies are off by 7 kJ/mol (42%), which missed. In that order CCSD(T), which lacks that Ti case, is off by 6%, 16%, elevenfold, eightfold and 21%. Four more cases have no calculated rate. Nearly all the rates are of silanes and germanes, and none is of Mo, W, Ru, Rh or Ir, nor of an exchange between centres, a silylation, an addition to an oxo or a transfer of O.", "In 47 random cases with a rate, most of them small, a separate search from other random starts gave one over ten times higher in 1 (2%), by 300,000 times, and over ten times lower in 2.", "DFT refines only the potential's lowest saddle for a stage, unless that fails. "], "molecules": {"Ir(EtCp)": {"spin": "triplet", "other_spins_over_it_kJ_mol": {"singlet": {"ωB97M-V": 31.9, "PW6B95-D3(BJ)": 19.2, "PBE0-D3(BJ)": 24.8, "r²SCAN-D4": 25.7}}, "charges_e": ["Ir +0.04"], "dipole_D": 0.47, "symmetry_number": 1}, "HCl": {"spin": "singlet", "reacting_bonds": ["Cl–H 1.28 Å, order 0.99"], "charges_e": ["Cl -0.13"], "dipole_D": 1.26, "symmetry_number": 1}, "IrH(EtCp)Cl": {"spin": "singlet", "reacting_bonds": ["Ir–Cl 2.27 Å, order 0.91", "Ir–H 1.60 Å, order 0.94"], "charges_e": ["Ir +0.14"], "dipole_D": 5.86, "symmetry_number": 1}}, "the_parted_bond_in_the_product": "Cl–H 2.71 Å, order 0.00", "reaction_enthalpy_at_298_K_kJ_mol": {"ωB97M-V": -344.0, "PW6B95-D3(BJ)": -347.5, "PBE0-D3(BJ)": -349.4, "r²SCAN-D4": -355.8, "CCSD(T)": -361.5, "range": "17.5 kJ/mol, 5% of their mean size", "signs": "agree"}, "of_which_zero_point_kJ_mol": 12.3, "reaction_entropy_at_298_K_J_mol_K": -164.4, "ωB97M-V_reaction_free_energy_at_1_bar_kJ_mol": {"100 °C": -282.3, "200 °C": -265.3, "300 °C": -248.3, "400 °C": -231.3}, "paths": [{"whole_spin": "singlet", "tries": 88, "path": "The lowest found. A lower one may exist.", "stages": [{"no_barrier": "On the potential the free reactants can fall together into the product with no barrier. ωB97X-D3(BJ) single points at 20 places on that approach, from +44 to -375 kJ/mol over those molecules in their lowest spins, show none over 4 kJ/mol, though one between two of them wouldn't show, and that functional and basis tend to bind more than ωB97M-V does."}]}, {"whole_spin": "triplet", "tries": 88, "path": "The lowest found. A lower one may exist.", "stages": [{"no_barrier": "On the potential the free reactants can fall together into the product with no barrier. ωB97X-D3(BJ) single points at 18 places on that approach, from +2 to -273 kJ/mol over those molecules in their lowest spins, show none over 4 kJ/mol, though one between two of them wouldn't show, and that functional and basis tend to bind more than ωB97M-V does."}], "lowest_complexes_found": [{"what": "the reactants' complex", "enthalpy_over_the_free_reactants_at_298_K_kJ_mol": {"ωB97M-V": -84.2, "PW6B95-D3(BJ)": -81.4, "PBE0-D3(BJ)": -87.5, "r²SCAN-D4": -88.0, "range": "6.6 kJ/mol, 8% of their mean size", "signs": "agree"}, "entropy_at_298_K_J_mol_K": -134.4, "parting": ["Cl–H 1.29 Å, order 0.94"], "forming": ["Ir–Cl 2.36 Å, order 0.50", "Ir–H 3.00 Å, order 0.00"], "charge_on_the_first_reactants_atoms_e": -0.21, "spin_on_them": 1.92}]}], "rates": {"whole_spin": "singlet", "no_saddle": "The methods enter only by the reaction's free energy, so their agreement says nothing of the rate's error.", "°C": [100, 200, 300, 400], "log10_rate_constant_cm3_per_molecule_and_s": {"hard spheres": [-9.4, -9.4, -9.3, -9.3]}, "ωB97M-V_log10_chance_per_collision": [0.0, 0.0, 0.0, 0.0], "ωB97M-V_limited_at_300_°C_by": "the reactants' meeting, so this is only a ceiling, and the need to line up can make the real rate far lower"}, "doubts": ["A single product has to lose its energy in collisions, so at a reactor's low pressure the rate can be far lower, or the product may fall apart in another way.", "An open 5d shell has strong spin–orbit coupling, which is left out, and can move these energies by tens of kJ/mol.", "Some of these results are doubtful; see the notes after them."], "notes_on_the_results": {"doubts": ["The rate is the singlet path's, which the reactants in their lowest spins can reach only by a change of spin. That crossing wasn't calculated, and can make it far slower."]}, "run_times": ["search over shapes, conformers and spins, with the learned potential OrbMol-v2, 3 runs (2 to 19 atoms): 10 to 143 s each on 4 vCPUs (AMD EPYC, Intel Xeon).", "ωB97X-D3(BJ) relaxations and vibrations, and single points in four functionals, in PySCF, 2 runs (17 to 19 atoms): 1,964 to 2,548 s each on 16 vCPUs (AMD EPYC).", "ωB97X-D3(BJ) relaxations and vibrations, and single points in four functionals, in PySCF (2 atoms): 8 s on 4 vCPUs (AMD EPYC).", "search for a reaction's path, with the learned potential OrbMol-v2, 2 runs (19 atoms): 365 to 415 s each on 16 vCPUs (AMD EPYC).", "ωB97X-D3(BJ) single points along a path, in PySCF, 2 runs (19 atoms): 885 to 1,022 s each on 8 vCPUs (AMD EPYC).", "ωB97X-D3(BJ) relaxation of a complex, its vibrations, and single points in four functionals, in PySCF (19 atoms): 1,935 s on 8 vCPUs (AMD EPYC).", "CCSD(T) in a triple-zeta basis, and MP2 in that and a quadruple-zeta one, in PySCF, 2 runs (17 to 19 atoms): 4,852 to 21,316 s each on 32 vCPUs (AMD EPYC, Intel Xeon).", "CCSD(T) in a triple-zeta basis, and MP2 in that and a quadruple-zeta one, in PySCF (2 atoms): 4 s on 4 vCPUs (AMD EPYC)."]}